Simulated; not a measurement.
{"formula": "CdAt2", "space_group": "R-3m", "property": "band gap", "method": {"name": "HSE06, without phonons or spin–orbit coupling, but for the values that name the coupling", "program": "dft", "known_error": "We have no test against measurement on compounds of Po or At, and in our tests on 56 of Tl, Pb or Bi, HSE06 without spin–orbit coupling missed the measured gap by 0.5 eV on average, and was usually too wide."}, "notes": ["HSE06's band edges were sought on its k-mesh, at points where the ground state's bands lie at or near their edges, and where its own levels pointed to a narrower gap. So a place that symmetry doesn't fix is usually taken from those bands, and is only rough.", "The change that spin–orbit coupling makes to the gap is from HSE06 made self-consistent with it.", "The gap with the coupling is the one to compare with measurement.", "In our tests on 16 gaps under 4 eV, HSE06 with the coupling was 0.2 eV narrower than measured on average, and it can be 1 eV narrower in an ionic crystal.", "Coordinates of k are in the reciprocal axes of the conventional cell.", "The remaining notes are on the crystal's structure and ground state.", "Nearly all the compounds of At from which the hull is built are copies of like elements' compounds, so a missing competing phase is likelier than usual.", "Spin–orbit coupling, left out unless a result names it, is strong in At. In our r²SCAN tests it raised four astatides' formation energies by 0.2 eV per At atom, lowered KAtF₄'s by as much, and narrowed the astatides' gaps by up to 0.9 eV."], "values": {"band_gap_eV": 2.12, "gap_type": "indirect", "valence_top_at": "near k = (0, 0.12, 1.19)", "conduction_bottom_at": "Γ", "least_direct_gap_eV": 2.34, "least_direct_gap_at": "Γ", "band_gap_with_spin_orbit_eV": 1.22, "least_direct_gap_with_spin_orbit_eV": 1.42}, "structure": {"cell": {"a": 4.351, "c": 21.255}, "sites": [["Cd", "3a", 0, 0, 0], ["At", "6c", 0, 0, 0.2492]], "relaxed_in": "r²SCAN+rVV10", "starting_structure": "a guess, made by putting other elements into another crystal's structure, with its cell estimated from like compounds, by learned potentials and a fit to DFT's volumes"}, "ground_state": {"method": "r²SCAN+rVV10", "program": "dft", "energy_above_hull_meV_per_atom": 0, "band_gap_eV": 1.8, "band_gap_with_spin_orbit_eV": 1.01, "magnetic_order": "none"}, "run_times": {"this_property": ["HSE06 single point with band energies, 2 runs (3 atoms): 8 s (32 k-points, bands at 1 k-point) and 21 s (108 k-points, bands at 3 k-points) on 16 vCPUs (AMD EPYC).", "HSE06+SOC single point with band energies (3 atoms, 32 k-points, bands at 1 k-point): 36 s on 16 vCPUs (AMD EPYC).", "Together these used 17 vCPU-minutes."]}}